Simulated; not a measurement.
{"series": "Adsorption of the monoaminosilanes on bare monoclinic HfO₂(001)", "what_changes": "the amino group", "about": "These values are gathered from the members' own records, and the series may have further members that aren't given here. A pair of members is compared in the methods that have both. The methods disagree on it if two put it in opposite orders, each by more than any stated margin, and it's otherwise too close to tell if one is within that margin. Signs are counted likewise. A percentage is null where the mean size is within the margin. Agreement between methods doesn't show that they're right.", "quantities": [{"quantity": "adsorption energy, in eV", "methods_and_checks": ["Plane-wave PAW DFT, with one adsorbate in a periodic slab's cell. A learned potential proposed the poses, r²SCAN+rVV10 relaxed the best, and the other functionals took its lowest structure, which they relaxed again on metals and left as it was elsewhere, so another form may be lower in them. Each value is for the lowest structure found in which the adsorbate stays whole, counted from the clean slab and the free adsorbate, and is negative for binding. A member that reacted in every start, or in effect in its lowest structure, is missing. Reactions weren't searched for and no barrier was calculated, so a member with no remark on a lower product may be only metastable too. Members can also differ in their cell, as each one's coverage shows, and unlike surfaces in their slab's thickness and in how fully they're ended."], "members": [{"member": "SiH3(NMe2)", "note": "0.9 per nm²; Si bonded to the surface's O at 1.67 Å, with 1 Hf–O bond of the slab opened; counted from a metastable form of the clean slab; the search also met a lower product of a reaction, at -3.00 eV in r²SCAN+rVV10; its class is unchecked against measurements", "r²SCAN+rVV10": -2.12, "rev-vdW-DF2": -1.67, "RPBE-D3": -1.48, "HSE06-D3": -2.31, "ωB97M-V": -2.04}, {"member": "SiH3(NiPr2)", "note": "0.9 per nm²; Si bonded to the surface's O at 1.68 Å, with 1 Hf–O bond of the slab opened; counted from a metastable form of the clean slab; the search also met a lower product of a reaction, at -2.68 eV in r²SCAN+rVV10; its class is unchecked against measurements", "r²SCAN+rVV10": -2.29, "rev-vdW-DF2": -1.82, "RPBE-D3": -1.68, "HSE06-D3": -2.55, "ωB97M-V": -2.24}, {"member": "SiH3(NSi2H6)", "note": "0.9 per nm²; Si bonded to the surface's O at 1.66 Å, with 1 Hf–O bond of the slab opened; counted from a metastable form of the clean slab; the search also met a lower product of a reaction, at -2.80 eV in r²SCAN+rVV10; its class is unchecked against measurements", "r²SCAN+rVV10": -2.05, "rev-vdW-DF2": -1.6, "RPBE-D3": -1.47, "HSE06-D3": -2.34, "ωB97M-V": -1.98}], "agreement": {"margin": 0.05, "all methods": {"on_each_member's_sign": {"agree": 3, "disagree": 0}, "on_each_pair's_order": {"agree": 2, "disagree": 0, "too_close_to_tell": 1}}, "rev-vdW-DF2 against r²SCAN+rVV10": {"on_each_member's_sign": {"agree": 3, "disagree": 0}, "on_each_pair's_order": {"agree": 3, "disagree": 0}, "mean_difference": 0.457, "mean_absolute_difference_as_percent_of_the_mean_size": 21.2, "mean_absolute_difference_in_changes_between_members_as_percent_of_their_mean_size": 8.3}, "RPBE-D3 against r²SCAN+rVV10": {"on_each_member's_sign": {"agree": 3, "disagree": 0}, "on_each_pair's_order": {"agree": 2, "disagree": 0, "too_close_to_tell": 1}, "mean_difference": 0.61, "mean_absolute_difference_as_percent_of_the_mean_size": 28.3, "mean_absolute_difference_in_changes_between_members_as_percent_of_their_mean_size": 25.0}, "HSE06-D3 against r²SCAN+rVV10": {"on_each_member's_sign": {"agree": 3, "disagree": 0}, "on_each_pair's_order": {"agree": 2, "disagree": 0, "too_close_to_tell": 1}, "mean_difference": -0.247, "mean_absolute_difference_as_percent_of_the_mean_size": 11.5, "mean_absolute_difference_in_changes_between_members_as_percent_of_their_mean_size": 41.7}, "ωB97M-V against r²SCAN+rVV10": {"on_each_member's_sign": {"agree": 3, "disagree": 0}, "on_each_pair's_order": {"agree": 3, "disagree": 0}, "mean_difference": 0.0667, "mean_absolute_difference_as_percent_of_the_mean_size": 3.1, "mean_absolute_difference_in_changes_between_members_as_percent_of_their_mean_size": 12.5}}}]}